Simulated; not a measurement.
{"material": "P-3m1 Ge₂Sb₂Te₅(0001) on P4/nmm CaHBr(001)", "family": "junctions of semiconductors and insulators", "design": {"substrate": "CaHBr", "film": "Ge2Sb2Te5", "fit": 1}, "method": "One abrupt interface between two stoichiometric slabs in vacuum, at 0 K, with the film strained to the substrate. Indices are on the axes of each space group's standard setting. Each crystal was relaxed beforehand in r²SCAN+rVV10 in VASP. The learned potential PET-MAD ranked its faces and endings, and with D3 chose the arrangement, and but for magnetic metals and some other magnets set the film's thinning and inner displacements and each slab's far face, which DFT holds as they are. r²SCAN+rVV10 in our DFT code (PAW, 480 eV, dipole correction) relaxed up to 6 Å on each side of the interface, and the same atoms of each slab alone, for up to three pairs of endings. The values are those of the pair with the highest work of separation less the cost of its two cuts, which is the potential's less what the bare slabs gain in DFT. Band edges are those of the unstrained bulk crystals in HSE06, plus any spin–orbit shift from r²SCAN in VASP, lined up by the atoms' potentials in each slab's middle, and followed to the interface along any field there.", "check_against_measurements": {"summary": "The valence offsets were compared with published measurements on 103 pairs, whatever face was measured, and the conduction offsets on 40, many of them derived from measured gaps. They were 0.91 and 0.93 eV off (root mean square). Half of the valence offsets were within 0.38 eV, but 19 missed by over 1 eV, and the worst by 3.9 eV. Sorted afterwards, those with a face that is said to be made neutral by a partly filled plane, or with a warning of a field, did no better than predicting no change, and those with a gap of over 6 eV were about 1.2 eV off. The work and the dipole are unchecked. About a fifth of the library was added after this comparison: most of its magnets, ordered alloys and semimetals, every crystal of over 24 atoms, and those with Pr, Nd or a noble gas.", "properties": {"valence offset": {"bar": "missed, with a mean error in a change of 0.92 eV, against a bar of 0.35 and 1.76 for predicting no change", "least_change_taken_as_resolved": "0.95 eV"}, "conduction offset": {"bar": "missed, with a mean error in a change of 0.70 eV, against a bar of 0.35 and 1.42 for predicting no change", "least_change_taken_as_resolved": "0.95 eV"}}}, "warnings": ["Spin–orbit coupling may close or invert Ge₂Sb₂Te₅'s gap, which these edges don't allow for, so they may be out by a few tenths of an eV.", "Ge₂Sb₂Te₅ is a small ordered cell, which stands for a crystal whose mixed atoms are usually disordered. Its gap and band edges may differ from a random one's by a few tenths of an eV.", "Nothing tests how far the two crystals would react in time, or whether this interface could be grown. Other faces, endings or oxygen contents can give very different values."], "substrate": {"formula": "CaHBr", "space_group": "P4/nmm", "lattice_lengths_A": [3.84, 3.84, 7.88], "face": "(001)", "cells_in_the_ending": 1, "outer_planes_before_relaxing": "Br, Ca at 1.3 Å, H₂ at 2.6 Å", "on_the_relaxed_bare_face": "each element's outermost atom lies at a depth of 0.0 Å for Br, 1.4 Å for Ca and 2.6 Å for H", "hse06_gap_eV": 5.15, "r2scan_rvv10_gap_without_spin_orbit_coupling_eV": 4.43, "spin_orbit_coupling_included": true, "bare_ionisation_energy_eV": 7.41, "bare_electron_affinity_eV": 2.26}, "film": {"formula": "Ge2Sb2Te5", "space_group": "P-3m1", "lattice_lengths_A": [4.243, 4.243, 17.33], "face": "(0001)", "cells_in_the_ending": 1, "outer_planes_before_relaxing": "Te, Sb at 1.7 Å", "on_the_relaxed_bare_face": "each element's outermost atom lies at a depth of 0.0 Å for Te, 1.6 Å for Sb and 5.2 Å for Ge", "note": "The lattice lengths are the unstrained crystal's, and the bare levels the strained film's.", "hse06_gap_eV": 0.33, "r2scan_rvv10_gap_without_spin_orbit_coupling_eV": 0.37, "spin_orbit_coupling_included": true, "bare_ionisation_energy_eV": 4.85, "bare_electron_affinity_eV": 4.52}, "fit": "7 cells of Ge₂Sb₂Te₅(0001) on 8 of CaHBr(001), with [1-100] along [100], in 118.0 Å² and 270 atoms; the film is strained by +4.5% and +3.4% in the plane and −3.8% along its normal", "values": {"valence_offset_eV": 2.6, "conduction_offset_eV": -2.22, "work_of_separation_J_per_m2": 0.22, "shortest_distance_across_A": 3.8, "interface_dipole_eV": 0.04, "alignment": "straddling (type I), with the lower conduction edge in Ge₂Sb₂Te₅ and the higher valence edge in Ge₂Sb₂Te₅"}, "standard_errors": {}, "definitions": {"valence_offset_eV": "The film's valence edge less the substrate's.", "conduction_offset_eV": "The film's conduction edge less the substrate's.", "work_of_separation_J_per_m2": "The energy to part the interface into two relaxed slabs, with the film still strained.", "shortest_distance_across_A": "The shortest distance between an atom of the substrate and one of the film.", "interface_dipole_eV": "How far joining raises the film's levels against the substrate's, from where a common vacuum level puts them."}, "search": ["the learned potential PET-MAD, with D3's dispersion, relaxed 32 placings, and has a work of separation of 0.23 J/m² for this one", "CaHBr ends, before relaxing and in one cell of its face, in Br, Ca at 1.3 Å, H₂ at 2.6 Å", "Ge₂Sb₂Te₅ ends, before relaxing and in one cell of its face, in Te, Sb at 1.7 Å"], "other_endings": [], "bonding": "shortest distance across 3.80 Å (Te–Br, the film's atom first); contacts within 1.17 times their covalent radii and 0.7 Å of both atoms' shortest: none", "structure": {"cell_A": [[-7.681, 0.0, 0.0], [-3.84, -15.362, 0.0], [0.0, 0.0, 69.12]], "symbols": "Br Ca H H Ca Br Br Ca H H Ca Br Br Ca H H Ca Br Br Ca H H Ca Br Br Ca H H Ca Br Br Ca H H Ca Br Br Ca H H Ca Br Br Ca H H Ca Br Br Ca H H Ca Br Br Ca H H Ca Br Br Ca H H Ca Br Br Ca H H Ca Br Br Ca H H Ca Br Br Ca H H Ca Br Br Ca H H Ca Br Br Ca H H Ca Br Br Ca H H Ca Br Br Ca H H Ca Br Br Ca H H Ca Br Br Ca H H Ca Br Br Ca H H Ca Br Br Ca H H Ca Br Br Ca H H Ca Br Br Ca H H Ca Br Te Sb Te Ge Te Ge Te Sb Te Te Sb Te Ge Te Ge Te Sb Te Te Sb Te Ge Te Ge Te Sb Te Te Sb Te Ge Te Ge Te Sb Te Te Sb Te Ge Te Ge Te Sb Te Te Sb Te Ge Te Ge Te Sb Te Te Sb Te Ge Te Ge Te Sb Te Te Sb Te Ge Te Ge Te Sb Te Te Sb Te Ge Te Ge Te Sb Te Te Sb Te Ge Te Ge Te Sb Te Te Sb Te Ge Te Ge Te Sb Te Te Sb Te Ge Te Ge Te Sb Te Te Sb Te Ge Te Ge Te Sb Te Te Sb Te Ge Te Ge Te Sb Te", "substrate_atoms": 144, "positions_from_the_learned_potential_A": [[-5.76, -11.52, 7.19], [-7.68, -9.6, 8.55], [-7.68, -11.52, 9.84], [-5.77, -9.6, 9.84], [-5.77, -11.52, 11.13], [-7.68, -9.6, 12.43], [-5.76, -11.52, 15.1], [-7.68, -9.6, 16.41], [-7.68, -11.52, 17.71], [-5.76, -9.6, 17.71], [-5.76, -11.52, 19.0], [-7.68, -9.6, 20.31], [-5.76, -11.52, 22.98], [-7.68, -9.6, 24.29], [-7.68, -11.52, 25.58], [-5.76, -9.6, 25.58], [-5.76, -11.52, 26.87], [-7.67, -9.6, 28.17], [-5.76, -7.68, 7.19], [-7.68, -5.76, 8.55], [-7.68, -7.68, 9.84], [-5.77, -5.76, 9.84], [-5.77, -7.68, 11.13], [-7.68, -5.76, 12.43], [-5.76, -7.68, 15.1], [-7.68, -5.76, 16.41], [-7.68, -7.68, 17.71], [-5.76, -5.76, 17.71], [-5.76, -7.68, 19.0], [-7.68, -5.76, 20.31], [-5.76, -7.68, 22.98], [-7.68, -5.76, 24.3], [-7.68, -7.68, 25.58], [-5.76, -5.76, 25.58], [-5.76, -7.68, 26.88], [-7.68, -5.76, 28.18], [-5.76, -3.84, 7.19], [-7.68, -1.92, 8.55], [-7.68, -3.84, 9.84], [-5.77, -1.92, 9.84], [-5.77, -3.84, 11.13], [-7.68, -1.92, 12.43], [-5.76, -3.84, 15.1], [-7.68, -1.92, 16.41], [-7.68, -3.84, 17.71], [-5.76, -1.92, 17.71], [-5.76, -3.84, 19.0], [-7.68, -1.92, 20.31], [-5.76, -3.84, 22.98], [-7.68, -1.92, 24.29], [-7.68, -3.84, 25.58], [-5.76, -1.92, 25.58], [-5.76, -3.84, 26.88], [-7.69, -1.93, 28.18], [-9.6, -11.52, 7.19], [-3.84, -9.6, 8.55], [-3.84, -11.52, 9.84], [-9.61, -9.6, 9.84], [-9.61, -11.52, 11.13], [-3.84, -9.6, 12.43], [-9.6, -11.52, 15.1], [-3.84, -9.6, 16.41], [-3.84, -11.52, 17.71], [-9.6, -9.6, 17.71], [-9.6, -11.52, 19.0], [-3.84, -9.6, 20.31], [-9.6, -11.52, 22.98], [-3.84, -9.6, 24.29], [-3.84, -11.52, 25.58], [-9.6, -9.6, 25.58], [-9.6, -11.52, 26.87], [-3.85, -9.61, 28.18], [-1.92, -7.68, 7.19], [-3.84, -5.76, 8.55], [-3.84, -7.68, 9.84], [-1.93, -5.76, 9.84], [-1.93, -7.68, 11.13], [-3.84, -5.76, 12.43], [-1.92, -7.68, 15.1], [-3.84, -5.76, 16.41], [-3.84, -7.68, 17.71], [-1.92, -5.76, 17.71], [-1.92, -7.68, 19.0], [-3.84, -5.76, 20.31], [-1.92, -7.68, 22.98], [-3.84, -5.76, 24.29], [-3.84, -7.68, 25.58], [-1.92, -5.76, 25.58], [-9.6, -7.68, 26.87], [-3.84, -5.76, 28.19], [-1.92, -3.84, 7.19], [-3.84, -1.92, 8.55], [-3.84, -3.84, 9.84], [-1.93, -1.92, 9.84], [-1.93, -3.84, 11.13], [-3.84, -1.92, 12.43], [-1.92, -3.84, 15.1], [-3.84, -1.92, 16.41], [-3.84, -3.84, 17.71], [-1.92, -1.92, 17.71], [-1.92, -3.84, 19.0], [-3.84, -1.92, 20.31], [-1.92, -3.84, 22.98], [-3.84, -1.92, 24.29], [-3.84, -3.84, 25.58], [-1.92, -1.92, 25.58], [-1.92, -3.84, 26.87], [-3.83, -1.92, 28.18], [-5.76, -15.36, 7.19], [-7.68, -13.44, 8.55], [-7.68, -15.36, 9.84], [-5.77, -13.44, 9.84], [-5.77, -15.36, 11.13], [-7.68, -13.44, 12.43], [-1.92, 0.0, 15.1], [-7.68, -13.44, 16.41], [-3.84, 0.0, 17.71], [-5.76, -13.44, 17.71], [-1.92, 0.0, 19.0], [-7.68, -13.44, 20.31], [-1.92, 0.0, 22.98], [-7.68, -13.44, 24.29], [-3.84, -0.0, 25.58], [-5.76, -13.44, 25.57], [-1.92, -0.0, 26.87], [-7.67, -13.44, 28.17], [-9.6, -15.36, 7.19], [-3.84, -13.44, 8.55], [-3.84, -15.36, 9.84], [-9.61, -13.44, 9.84], [-9.61, -15.36, 11.13], [-3.84, -13.44, 12.43], [-5.76, 0.0, 15.1], [-3.84, -13.44, 16.41], [0.0, 0.0, 17.71], [-9.6, -13.44, 17.71], [-5.76, 0.0, 19.0], [-3.84, -13.44, 20.31], [-5.76, 0.0, 22.98], [-3.84, -13.44, 24.29], [-7.68, -0.0, 25.58], [-9.6, -13.44, 25.58], [-9.6, -15.36, 26.87], [-3.85, -13.45, 28.18], [-0.7, -2.47, 61.93], [-7.15, -0.15, 60.3], [-1.97, -0.27, 58.35], [-0.78, -2.24, 56.68], [-7.09, -0.27, 55.01], [-2.07, -0.03, 53.32], [-0.69, -2.45, 51.7], [-7.15, -0.09, 49.75], [-1.97, -0.21, 48.13], [-0.71, -2.42, 45.22], [-7.15, -0.12, 43.6], [-1.98, -0.26, 41.65], [-0.78, -2.24, 40.02], [-7.09, -0.27, 38.34], [-2.07, -0.03, 36.66], [-0.66, -2.47, 35.0], [-7.14, -0.12, 33.07], [-1.95, -0.24, 31.42], [-4.54, -4.66, 61.93], [-3.31, -2.34, 60.3], [-5.81, -2.47, 58.35], [-4.63, -4.43, 56.68], [-3.25, -2.47, 55.01], [-5.91, -2.23, 53.32], [-4.53, -4.64, 51.7], [-3.31, -2.28, 49.75], [-5.81, -2.41, 48.13], [-4.55, -4.62, 45.22], [-3.31, -2.31, 43.6], [-5.82, -2.45, 41.65], [-4.63, -4.43, 40.02], [-3.25, -2.47, 38.34], [-5.91, -2.23, 36.66], [-4.51, -4.65, 35.01], [-3.3, -2.33, 33.06], [-5.78, -2.51, 31.44], [-4.54, -9.05, 61.93], [-3.31, -6.73, 60.3], [-5.81, -6.86, 58.35], [-4.63, -8.82, 56.68], [-3.25, -6.86, 55.01], [-5.91, -6.62, 53.32], [-4.53, -9.03, 51.7], [-3.31, -6.67, 49.75], [-5.81, -6.8, 48.13], [-4.55, -9.0, 45.22], [-3.31, -6.7, 43.6], [-5.82, -6.84, 41.65], [-4.63, -8.82, 40.02], [-3.25, -6.86, 38.34], [-5.91, -6.62, 36.66], [-4.5, -9.04, 35.0], [-3.3, -6.71, 33.06], [-5.78, -6.89, 31.42], [-8.38, -6.86, 61.93], [-7.15, -4.54, 60.3], [-1.97, -4.66, 58.35], [-8.47, -6.62, 56.68], [-7.09, -4.66, 55.01], [-2.07, -4.42, 53.32], [-8.37, -6.83, 51.7], [-7.15, -4.48, 49.75], [-1.97, -4.6, 48.13], [-8.39, -6.81, 45.22], [-7.15, -4.51, 43.6], [-1.98, -4.64, 41.65], [-8.47, -6.62, 40.02], [-7.09, -4.66, 38.34], [-2.07, -4.42, 36.66], [-8.35, -6.86, 35.01], [-7.14, -4.51, 33.07], [-1.94, -4.61, 31.43], [-4.54, -13.44, 61.93], [-3.31, -11.12, 60.3], [-5.81, -11.25, 58.35], [-4.63, -13.21, 56.68], [-3.25, -11.25, 55.01], [-5.91, -11.0, 53.32], [-4.53, -13.42, 51.7], [-3.31, -11.06, 49.75], [-5.81, -11.18, 48.13], [-4.55, -13.39, 45.22], [-3.31, -11.09, 43.6], [-5.82, -11.23, 41.65], [-4.63, -13.21, 40.02], [-3.25, -11.25, 38.34], [-5.91, -11.0, 36.66], [-4.49, -13.43, 35.0], [-3.3, -11.09, 33.06], [-5.79, -11.26, 31.41], [-8.38, -11.24, 61.93], [-7.15, -8.93, 60.3], [-9.65, -9.05, 58.35], [-8.47, -11.01, 56.68], [-7.09, -9.05, 55.01], [-9.75, -8.81, 53.32], [-8.37, -11.22, 51.7], [-7.15, -8.87, 49.75], [-9.65, -8.99, 48.13], [-8.39, -11.2, 45.22], [-7.15, -8.9, 43.6], [-9.66, -9.03, 41.65], [-8.47, -11.01, 40.02], [-7.09, -9.05, 38.34], [-9.75, -8.81, 36.66], [-8.36, -11.24, 35.01], [-7.14, -8.9, 33.06], [-9.62, -9.01, 31.45], [-4.54, -0.27, 61.93], [-7.15, -13.32, 60.3], [-9.65, -13.44, 58.35], [-4.63, -0.04, 56.68], [-7.09, -13.44, 55.01], [-9.75, -13.2, 53.32], [-4.53, -0.25, 51.7], [-7.15, -13.26, 49.75], [-9.65, -13.38, 48.13], [-4.55, -0.23, 45.22], [-7.15, -13.29, 43.6], [-9.66, -13.42, 41.65], [-4.63, -0.04, 40.02], [-7.09, -13.44, 38.34], [-9.75, -13.2, 36.66], [-4.51, -0.26, 35.01], [-7.14, -13.3, 33.06], [-9.61, -13.43, 31.44]], "relaxed_positions_A": [[-5.76, -11.52, 7.19], [-7.68, -9.6, 8.55], [-7.68, -11.52, 9.84], [-5.77, -9.6, 9.84], [-5.77, -11.52, 11.13], [-7.68, -9.6, 12.43], [-5.76, -11.52, 15.1], [-7.68, -9.6, 16.41], [-7.68, -11.52, 17.71], [-5.76, -9.6, 17.71], [-5.76, -11.52, 19.0], [-7.68, -9.6, 20.31], [-5.76, -11.52, 22.98], [-7.68, -9.6, 24.29], [-7.68, -11.52, 25.57], [-5.76, -9.6, 25.57], [-5.76, -11.52, 26.85], [-7.67, -9.6, 28.18], [-5.76, -7.68, 7.19], [-7.68, -5.76, 8.55], [-7.68, -7.68, 9.84], [-5.77, -5.76, 9.84], [-5.77, -7.68, 11.13], [-7.68, -5.76, 12.43], [-5.76, -7.68, 15.1], [-7.68, -5.76, 16.41], [-7.68, -7.68, 17.71], [-5.76, -5.76, 17.71], [-5.76, -7.68, 19.0], [-7.68, -5.76, 20.31], [-5.76, -7.68, 22.98], [-7.68, -5.76, 24.29], [-7.68, -7.68, 25.57], [-5.76, -5.76, 25.57], [-5.76, -7.68, 26.85], [-7.68, -5.76, 28.18], [-5.76, -3.84, 7.19], [-7.68, -1.92, 8.55], [-7.68, -3.84, 9.84], [-5.77, -1.92, 9.84], [-5.77, -3.84, 11.13], [-7.68, -1.92, 12.43], [-5.76, -3.84, 15.1], [-7.68, -1.92, 16.41], [-7.68, -3.84, 17.71], [-5.76, -1.92, 17.71], [-5.76, -3.84, 19.0], [-7.68, -1.92, 20.31], [-5.76, -3.84, 22.98], [-7.68, -1.92, 24.29], [-7.68, -3.84, 25.57], [-5.76, -1.92, 25.58], [-5.76, -3.84, 26.85], [-7.69, -1.92, 28.18], [-9.6, -11.52, 7.19], [-3.84, -9.6, 8.55], [-3.84, -11.52, 9.84], [-9.61, -9.6, 9.84], [-9.61, -11.52, 11.13], [-3.84, -9.6, 12.43], [-9.6, -11.52, 15.1], [-3.84, -9.6, 16.41], [-3.84, -11.52, 17.71], [-9.6, -9.6, 17.71], [-9.6, -11.52, 19.0], [-3.84, -9.6, 20.31], [-9.6, -11.52, 22.98], [-3.84, -9.6, 24.28], [-3.84, -11.52, 25.57], [-9.6, -9.6, 25.57], [-9.6, -11.52, 26.85], [-3.85, -9.61, 28.19], [-1.92, -7.68, 7.19], [-3.84, -5.76, 8.55], [-3.84, -7.68, 9.84], [-1.93, -5.76, 9.84], [-1.93, -7.68, 11.13], [-3.84, -5.76, 12.43], [-1.92, -7.68, 15.1], [-3.84, -5.76, 16.41], [-3.84, -7.68, 17.71], [-1.92, -5.76, 17.71], [-1.92, -7.68, 19.0], [-3.84, -5.76, 20.31], [-1.92, -7.68, 22.98], [-3.84, -5.76, 24.28], [-3.84, -7.68, 25.58], [-1.92, -5.76, 25.57], [-9.6, -7.68, 26.85], [-3.84, -5.76, 28.19], [-1.92, -3.84, 7.19], [-3.84, -1.92, 8.55], [-3.84, -3.84, 9.84], [-1.93, -1.92, 9.84], [-1.93, -3.84, 11.13], [-3.84, -1.92, 12.43], [-1.92, -3.84, 15.1], [-3.84, -1.92, 16.41], [-3.84, -3.84, 17.71], [-1.92, -1.92, 17.71], [-1.92, -3.84, 19.0], [-3.84, -1.92, 20.31], [-1.92, -3.84, 22.98], [-3.84, -1.92, 24.28], [-3.84, -3.84, 25.58], [-1.92, -1.92, 25.57], [-1.92, -3.84, 26.85], [-3.83, -1.92, 28.18], [-5.76, -15.36, 7.19], [-7.68, -13.44, 8.55], [-7.68, -15.36, 9.84], [-5.77, -13.44, 9.84], [-5.77, -15.36, 11.13], [-7.68, -13.44, 12.43], [-1.92, 0.0, 15.1], [-7.68, -13.44, 16.41], [-3.84, 0.0, 17.71], [-5.76, -13.44, 17.71], [-1.92, 0.0, 19.0], [-7.68, -13.44, 20.31], [-1.92, 0.0, 22.98], [-7.68, -13.44, 24.28], [-3.84, 0.0, 25.57], [-5.76, -13.44, 25.57], [-1.92, -0.0, 26.85], [-7.67, -13.44, 28.18], [-9.6, -15.36, 7.19], [-3.84, -13.44, 8.55], [-3.84, -15.36, 9.84], [-9.61, -13.44, 9.84], [-9.61, -15.36, 11.13], [-3.84, -13.44, 12.43], [-5.76, 0.0, 15.1], [-3.84, -13.44, 16.41], [0.0, 0.0, 17.71], [-9.6, -13.44, 17.71], [-5.76, 0.0, 19.0], [-3.84, -13.44, 20.31], [-5.76, 0.0, 22.98], [-3.84, -13.44, 24.28], [-7.68, -0.0, 25.57], [-9.6, -13.44, 25.57], [-9.6, -15.36, 26.85], [-3.85, -13.45, 28.18], [-0.69, -2.45, 61.93], [-7.14, -0.14, 60.3], [-1.96, -0.26, 58.35], [-0.77, -2.22, 56.69], [-7.07, -0.26, 55.01], [-2.06, -0.02, 53.32], [-0.68, -2.43, 51.71], [-7.14, -0.08, 49.75], [-1.96, -0.2, 48.13], [-0.7, -2.41, 45.22], [-7.14, -0.11, 43.6], [-1.97, -0.24, 41.65], [-0.77, -2.22, 40.02], [-7.07, -0.26, 38.34], [-2.06, -0.02, 36.66], [-0.66, -2.47, 35.03], [-7.15, -0.09, 33.09], [-1.95, -0.26, 31.43], [-4.53, -4.65, 61.93], [-3.3, -2.33, 60.3], [-5.8, -2.46, 58.35], [-4.61, -4.42, 56.69], [-3.23, -2.46, 55.01], [-5.9, -2.21, 53.32], [-4.52, -4.63, 51.71], [-3.3, -2.27, 49.75], [-5.8, -2.39, 48.13], [-4.54, -4.6, 45.22], [-3.3, -2.3, 43.6], [-5.81, -2.44, 41.65], [-4.61, -4.42, 40.02], [-3.23, -2.46, 38.34], [-5.9, -2.21, 36.66], [-4.5, -4.66, 35.03], [-3.3, -2.32, 33.06], [-5.78, -2.5, 31.45], [-4.53, -9.04, 61.93], [-3.3, -6.72, 60.3], [-5.8, -6.84, 58.35], [-4.61, -8.81, 56.69], [-3.23, -6.85, 55.01], [-5.9, -6.6, 53.32], [-4.52, -9.02, 51.71], [-3.3, -6.66, 49.75], [-5.8, -6.78, 48.13], [-4.54, -8.99, 45.22], [-3.3, -6.69, 43.6], [-5.81, -6.83, 41.65], [-4.61, -8.81, 40.02], [-3.23, -6.85, 38.34], [-5.9, -6.6, 36.66], [-4.5, -9.05, 35.03], [-3.31, -6.7, 33.07], [-5.78, -6.89, 31.43], [-8.37, -6.84, 61.93], [-7.14, -4.53, 60.3], [-1.96, -4.65, 58.35], [-8.45, -6.61, 56.69], [-7.07, -4.65, 55.01], [-2.06, -4.41, 53.32], [-8.36, -6.82, 51.71], [-7.14, -4.47, 49.75], [-1.96, -4.59, 48.13], [-8.38, -6.8, 45.22], [-7.14, -4.5, 43.6], [-1.97, -4.63, 41.65], [-8.45, -6.61, 40.02], [-7.07, -4.65, 38.34], [-2.06, -4.41, 36.66], [-8.34, -6.86, 35.03], [-7.15, -4.49, 33.09], [-1.94, -4.63, 31.45], [-4.53, -13.43, 61.93], [-3.3, -11.11, 60.3], [-5.8, -11.23, 58.35], [-4.61, -13.2, 56.69], [-3.23, -11.23, 55.01], [-5.9, -10.99, 53.32], [-4.52, -13.41, 51.71], [-3.3, -11.05, 49.75], [-5.8, -11.17, 48.13], [-4.54, -13.38, 45.22], [-3.3, -11.08, 43.6], [-5.81, -11.22, 41.65], [-4.61, -13.2, 40.02], [-3.23, -11.23, 38.34], [-5.9, -10.99, 36.66], [-4.5, -13.44, 35.03], [-3.31, -11.07, 33.08], [-5.79, -11.26, 31.42], [-8.37, -11.23, 61.93], [-7.14, -8.91, 60.3], [-9.64, -9.04, 58.35], [-8.45, -11.0, 56.69], [-7.07, -9.04, 55.01], [-9.74, -8.8, 53.32], [-8.36, -11.21, 51.71], [-7.14, -8.86, 49.75], [-9.64, -8.98, 48.13], [-8.38, -11.19, 45.22], [-7.14, -8.89, 43.6], [-9.65, -9.02, 41.65], [-8.45, -11.0, 40.02], [-7.07, -9.04, 38.34], [-9.74, -8.8, 36.66], [-8.35, -11.25, 35.03], [-7.14, -8.89, 33.08], [-9.62, -9.03, 31.46], [-4.53, -0.26, 61.93], [-7.14, -13.3, 60.3], [-9.64, -13.43, 58.35], [-4.61, -0.03, 56.69], [-7.07, -13.43, 55.01], [-9.74, -13.19, 53.32], [-4.52, -0.24, 51.71], [-7.14, -13.24, 49.75], [-9.64, -13.37, 48.13], [-4.54, -0.21, 45.22], [-7.14, -13.28, 43.6], [-9.65, -13.41, 41.65], [-4.61, -0.03, 40.02], [-7.07, -13.43, 38.34], [-9.74, -13.19, 36.66], [-4.51, -0.27, 35.03], [-7.14, -13.29, 33.07], [-9.62, -13.44, 31.46]], "largest_force_eV_per_A": 0.022}, "run_times": ["structure search with the learned potential PET-MAD and D3 (270 atoms): 334 s on 16 vCPUs (AMD EPYC).", "r²SCAN+rVV10 potentials and edges of a bulk crystal in our DFT code, 2 runs (6 to 9 atoms): 5 to 9 s each on 16 vCPUs (AMD EPYC).", "HSE06 band edges of a bulk crystal in our DFT code, 2 runs (6 to 9 atoms): 5 to 17 s each on 16 vCPUs (AMD EPYC).", "r²SCAN+rVV10 relaxation of a slab in our DFT code, 3 runs (126 to 270 atoms): 157 to 768 s each on 16 vCPUs (AMD EPYC, Intel Xeon).", "r²SCAN+rVV10 single point of a slab in our DFT code (270 atoms): 680 s on 60 vCPUs (AMD EPYC).", "r²SCAN+rVV10 single point of a slab in our DFT code, 2 runs (126 to 144 atoms): 55 to 409 s each on 16 vCPUs (AMD EPYC, Intel Xeon)."]}